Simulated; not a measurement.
{"series": "Selective deposition: each precursor on a layer of EtOH [ethanol] on amorphous HfO₂ with 6.7 OH per nm²", "what_changes": "the precursor", "about": "These values are gathered from the members' own records, and the series may have further members that aren't given here. A pair of members is compared in the methods that have both. The methods disagree on it if two put it in opposite orders, each by more than any stated margin, and it's otherwise too close to tell if one is within that margin. Signs are counted likewise. A percentage is null where the mean size is within the margin. Agreement between methods doesn't show that they're right.", "quantities": [{"quantity": "the whole precursor's adsorption energy on the full layer, in eV", "methods_and_checks": ["Plane-wave PAW DFT on slabs in the DFT code. Learned potentials proposed the structures, r²SCAN+rVV10 converged them, and any other method is a single point on those. Energies have no zero-point terms. Each member has the fastest of its searched reactions, by transition-state theory at 250 °C and 10 Pa, so the sort can change along the series. A product can fall back until its by-product leaves, or until a further step uses it up, which is assumed to take a second. An H atom that splits off an arriving molecule on a metal is assumed not to return. The layer is one packing in a small periodic cell, on an ideal slab, and a missing molecule repeats in every cell. A real layer has a range of gaps, and boundaries and dirt, and can spread aside to make room. A co-reactant can also change it, as by hydrolysing a silane's remaining ligands. So these numbers don't say whether a real film grows. No barrier in a layer has been checked against a measurement. Forty cases on layers were searched again, from another seed and with twice the effort. In r²SCAN+rVV10, 76 bound states moved by 0.06 eV on average (5% of the binding), and three were lower by 0.2 to 0.9 eV. 126 reactions' tops moved by 0.15 eV (13% of their mean distance from the gas's level): 12 were lower by 0.2 to 1.3 eV, and 14 higher by 0.2 to 1.0. So the fastest rate at 250 °C moved over a hundredfold on 17 of 75 faces. Both searches share their potentials and their rules for sites, and can miss the same path. These are calculated steps on ideal slabs, and no forecast of whether or where a film grows, even where the methods agree. A rule that we built on such steps called 22 of 50 published cases of selective deposition rightly (44%), where always saying “no selectivity” gets 25."], "members": [{"member": "Hf(NEtMe)₄ [tetrakis(ethylmethylamido)hafnium]", "r²SCAN+rVV10": -0.94, "rev-vdW-DF2": -0.84, "optB88-vdW": -1.29, "HSE06-D3(BJ)": -1.02, "ωB97M-V": -1.08}, {"member": "Hf(OtBu)₄ [tetrakis(tert-butoxo)hafnium]", "r²SCAN+rVV10": -0.98, "rev-vdW-DF2": -0.92, "optB88-vdW": -1.45, "HSE06-D3(BJ)": -1.1, "ωB97M-V": -1.14}, {"member": "HfCl₄ [hafnium tetrachloride]", "r²SCAN+rVV10": -0.55, "rev-vdW-DF2": -0.48, "optB88-vdW": -0.73, "HSE06-D3(BJ)": -0.75, "ωB97M-V": -0.64}, {"member": "MoCl₅ [molybdenum pentachloride]", "r²SCAN+rVV10": -0.69, "rev-vdW-DF2": -0.62, "optB88-vdW": -0.91, "HSE06-D3(BJ)": -0.77}, {"member": "Ru(EtCp)₂ [bis(ethylcyclopentadienyl)ruthenium]", "r²SCAN+rVV10": -0.78, "rev-vdW-DF2": -0.71, "optB88-vdW": -1.07, "HSE06-D3(BJ)": -0.86, "ωB97M-V": -0.92}, {"member": "Ru(tmm)(CO)₃ [tricarbonyl(trimethylenemethane)ruthenium]", "r²SCAN+rVV10": -0.58, "rev-vdW-DF2": -0.51, "optB88-vdW": -0.78, "HSE06-D3(BJ)": -0.63, "ωB97M-V": -0.65}]}, {"quantity": "the energy of the fastest reaction's top on the full layer, from the reactants, in eV"}, {"quantity": "the whole precursor's adsorption energy on the layer with one molecule missing, in eV", "methods_and_checks": ["Plane-wave PAW DFT on slabs in the DFT code. Learned potentials proposed the structures, r²SCAN+rVV10 converged them, and any other method is a single point on those. Energies have no zero-point terms. Each member has the fastest of its searched reactions, by transition-state theory at 250 °C and 10 Pa, so the sort can change along the series. A product can fall back until its by-product leaves, or until a further step uses it up, which is assumed to take a second. An H atom that splits off an arriving molecule on a metal is assumed not to return. The layer is one packing in a small periodic cell, on an ideal slab, and a missing molecule repeats in every cell. A real layer has a range of gaps, and boundaries and dirt, and can spread aside to make room. A co-reactant can also change it, as by hydrolysing a silane's remaining ligands. So these numbers don't say whether a real film grows. No barrier in a layer has been checked against a measurement. Forty cases on layers were searched again, from another seed and with twice the effort. In r²SCAN+rVV10, 76 bound states moved by 0.06 eV on average (5% of the binding), and three were lower by 0.2 to 0.9 eV. 126 reactions' tops moved by 0.15 eV (13% of their mean distance from the gas's level): 12 were lower by 0.2 to 1.3 eV, and 14 higher by 0.2 to 1.0. So the fastest rate at 250 °C moved over a hundredfold on 17 of 75 faces. Both searches share their potentials and their rules for sites, and can miss the same path. These are calculated steps on ideal slabs, and no forecast of whether or where a film grows, even where the methods agree. A rule that we built on such steps called 22 of 50 published cases of selective deposition rightly (44%), where always saying “no selectivity” gets 25."], "members": [{"member": "Hf(NEtMe)₄ [tetrakis(ethylmethylamido)hafnium]", "r²SCAN+rVV10": -0.98, "rev-vdW-DF2": -0.85, "optB88-vdW": -1.32, "HSE06-D3(BJ)": -1.08, "ωB97M-V": -1.14}, {"member": "Hf(OtBu)₄ [tetrakis(tert-butoxo)hafnium]", "r²SCAN+rVV10": -1.11, "rev-vdW-DF2": -0.95, "optB88-vdW": -1.54, "HSE06-D3(BJ)": -1.17, "ωB97M-V": -1.28}, {"member": "MoCl₅ [molybdenum pentachloride]", "r²SCAN+rVV10": -0.7, "rev-vdW-DF2": -0.62, "optB88-vdW": -0.91, "HSE06-D3(BJ)": -0.77}, {"member": "Ru(EtCp)₂ [bis(ethylcyclopentadienyl)ruthenium]", "r²SCAN+rVV10": -0.9, "rev-vdW-DF2": -0.79, "optB88-vdW": -1.16, "HSE06-D3(BJ)": -0.98, "ωB97M-V": -1.04}, {"member": "Ru(tmm)(CO)₃ [tricarbonyl(trimethylenemethane)ruthenium]", "r²SCAN+rVV10": -0.67, "rev-vdW-DF2": -0.5, "optB88-vdW": -0.81, "HSE06-D3(BJ)": -0.69, "ωB97M-V": -0.75}]}, {"quantity": "the energy of the fastest reaction's top on the layer with one molecule missing, from the reactants, in eV"}]}